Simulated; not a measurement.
{"series": "Adsorption of chlorinating gases on chlorinated monoclinic HfO₂(-111), with 2.3 terminal Cl and 6.9 bridging Cl per nm²", "what_changes": "the gas", "about": "These values are gathered from the members' own records, and the series may have further members that aren't given here. A pair of members is compared in the methods that have both. The methods disagree on it if two put it in opposite orders, each by more than any stated margin, and it's otherwise too close to tell if one is within that margin. Signs are counted likewise. A percentage is null where the mean size is within the margin. Agreement between methods doesn't show that they're right.", "quantities": [{"quantity": "adsorption energy, in eV", "methods_and_checks": ["Plane-wave PAW DFT, with one adsorbate in a periodic slab's cell. A learned potential proposed the poses, r²SCAN+rVV10 relaxed the best, and the other functionals took its lowest structure, which they relaxed again on metals and left as it was elsewhere, so another form may be lower in them. Each value is for the lowest structure found in which the adsorbate stays whole, counted from the clean slab and the free adsorbate, and is negative for binding. A member that reacted in every start, or in effect in its lowest structure, is missing. Reactions weren't searched for and no barrier was calculated, so a member with no remark on a lower product may be only metastable too. Members can also differ in their cell, as each one's coverage shows, and unlike surfaces in their slab's thickness and in how fully they're ended."], "members": [{"member": "HCl", "note": "0.8 per nm²; hydrogen-bonded; its class is unchecked against measurements", "r²SCAN+rVV10": -0.28, "rev-vdW-DF2": -0.26, "RPBE-D3": -0.25, "HSE06-D3": -0.32, "ωB97M-V": -0.28}, {"member": "Cl2", "note": "0.8 per nm²; no bond to the surface; its class is unchecked against measurements", "r²SCAN+rVV10": -0.32, "rev-vdW-DF2": -0.3, "RPBE-D3": -0.24, "HSE06-D3": -0.34, "ωB97M-V": -0.28}, {"member": "BCl3", "note": "0.8 per nm²; no bond to the surface; its class is unchecked against measurements", "r²SCAN+rVV10": -0.35, "rev-vdW-DF2": -0.31, "RPBE-D3": -0.3, "HSE06-D3": -0.45, "ωB97M-V": -0.41}], "agreement": {"margin": 0.05, "all methods": {"on_each_member's_sign": {"agree": 3, "disagree": 0}, "on_each_pair's_order": {"agree": 0, "disagree": 0, "too_close_to_tell": 3}}, "rev-vdW-DF2 against r²SCAN+rVV10": {"on_each_member's_sign": {"agree": 3, "disagree": 0}, "on_each_pair's_order": {"agree": 0, "disagree": 0, "too_close_to_tell": 3}, "mean_difference": 0.0267, "mean_absolute_difference_as_percent_of_the_mean_size": 8.4, "mean_absolute_difference_in_changes_between_members_as_percent_of_their_mean_size": null}, "RPBE-D3 against r²SCAN+rVV10": {"on_each_member's_sign": {"agree": 3, "disagree": 0}, "on_each_pair's_order": {"agree": 0, "disagree": 0, "too_close_to_tell": 3}, "mean_difference": 0.0533, "mean_absolute_difference_as_percent_of_the_mean_size": 16.8, "mean_absolute_difference_in_changes_between_members_as_percent_of_their_mean_size": null}, "HSE06-D3 against r²SCAN+rVV10": {"on_each_member's_sign": {"agree": 3, "disagree": 0}, "on_each_pair's_order": {"agree": 1, "disagree": 0, "too_close_to_tell": 2}, "mean_difference": -0.0533, "mean_absolute_difference_as_percent_of_the_mean_size": 16.8, "mean_absolute_difference_in_changes_between_members_as_percent_of_their_mean_size": null}, "ωB97M-V against r²SCAN+rVV10": {"on_each_member's_sign": {"agree": 3, "disagree": 0}, "on_each_pair's_order": {"agree": 1, "disagree": 0, "too_close_to_tell": 2}, "mean_difference": -0.00667, "mean_absolute_difference_as_percent_of_the_mean_size": 10.5, "mean_absolute_difference_in_changes_between_members_as_percent_of_their_mean_size": null}}}]}